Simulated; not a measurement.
{"series": "Single impacts of Ar on graphite(0001), at 45° from the normal, aimed at point 3 of an evenly scattered sequence", "what_changes": "the impact's energy", "about": "These values are gathered from the members' own records, and the series may have further members that aren't given here. A pair of members is compared in the methods that have both. The methods disagree on it if two put it in opposite orders, each by more than any stated margin, and it's otherwise too close to tell if one is within that margin. Signs are counted likewise. A percentage is null where the mean size is within the margin. Agreement between methods doesn't show that they're right.", "quantities": [{"quantity": "the share of its energy that the projectile takes away, in %", "methods_and_checks": ["Each value is from one trajectory of a neutral atom into a slab at rest, by Born–Oppenheimer dynamics in VASP in the functional that is named. In r²SCAN this method passed our check against measured scattering and trapping of noble gases on graphite, which doesn't test damage or sputtering. The periodic cells are small, which can change what leaves and the damage. Such cells were tested against much larger ones with Ar, on a learned potential. Where either cell lost an atom off its top, both lost as many in about 70%. The counts of broken bonds differed by 28% of their mean. Bonds are judged by distance."], "members": [{"member": "5 eV", "note": "In r²SCAN: The Ar is reflected, and keeps 2.76 eV (55.2% of its energy). Nothing else leaves within 218 fs. No bond is left broken or new. Its own record lists a doubt.", "r²SCAN": 55.2}, {"member": "14 eV", "note": "In r²SCAN: The Ar is reflected, and keeps 6.30 eV (45.0% of its energy). Nothing else leaves within 170 fs. No bond is left broken or new. Its own record lists a doubt.", "r²SCAN": 45.0}]}, {"quantity": "the projectile's greatest depth beneath the host's highest atom, in Å", "methods_and_checks": ["Each value is from one trajectory of a neutral atom into a slab at rest, by Born–Oppenheimer dynamics in VASP in the functional that is named. In r²SCAN this method passed our check against measured scattering and trapping of noble gases on graphite, which doesn't test damage or sputtering."], "members": [{"member": "5 eV", "note": "Its own record lists a doubt.", "r²SCAN": -2.01}, {"member": "14 eV", "note": "Its own record lists a doubt.", "r²SCAN": -1.61}]}, {"quantity": "the greatest kinetic energy of any of the slab's atoms, in eV", "methods_and_checks": ["Each value is from one trajectory of a neutral atom into a slab at rest, by Born–Oppenheimer dynamics in VASP in the functional that is named. In r²SCAN this method passed our check against measured scattering and trapping of noble gases on graphite, which doesn't test damage or sputtering."], "members": [{"member": "5 eV", "note": "Its own record lists a doubt.", "r²SCAN": 0.32}, {"member": "14 eV", "note": "Its own record lists a doubt.", "r²SCAN": 1.32}]}, {"quantity": "the potential energy at the step with the greatest force on the projectile, in eV", "methods_and_checks": ["Single points in VASP on structures from one r²SCAN trajectory for each member, counted from the slab at rest and the projectile far away. All the methods share those structures, and what an impact leaves is partly chance, so their agreement doesn't make a jump between members a trend. No such energy has been checked against a measurement."], "members": [{"member": "5 eV", "note": "Its own record lists a doubt.", "r²SCAN": 1.77, "r²SCAN+rVV10": 1.64, "PBEsol": 1.61, "RPBE": 2.04}, {"member": "14 eV", "note": "Its own record lists a doubt.", "r²SCAN": 5.2, "r²SCAN+rVV10": 5.02, "PBEsol": 4.73, "RPBE": 5.51}], "agreement": {"margin": 0.2, "all methods": {"on_each_member's_sign": {"agree": 2, "disagree": 0}, "on_each_pair's_order": {"agree": 1, "disagree": 0}}, "r²SCAN+rVV10 against r²SCAN": {"on_each_member's_sign": {"agree": 2, "disagree": 0}, "on_each_pair's_order": {"agree": 1, "disagree": 0}, "mean_difference": -0.155, "mean_absolute_difference_as_percent_of_the_mean_size": 4.4, "mean_absolute_difference_in_changes_between_members_as_percent_of_their_mean_size": 1.5}, "PBEsol against r²SCAN": {"on_each_member's_sign": {"agree": 2, "disagree": 0}, "on_each_pair's_order": {"agree": 1, "disagree": 0}, "mean_difference": -0.315, "mean_absolute_difference_as_percent_of_the_mean_size": 9.0, "mean_absolute_difference_in_changes_between_members_as_percent_of_their_mean_size": 9.0}, "RPBE against r²SCAN": {"on_each_member's_sign": {"agree": 2, "disagree": 0}, "on_each_pair's_order": {"agree": 1, "disagree": 0}, "mean_difference": 0.29, "mean_absolute_difference_as_percent_of_the_mean_size": 8.3, "mean_absolute_difference_in_changes_between_members_as_percent_of_their_mean_size": 1.2}}}]}